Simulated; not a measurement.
{"series": "Diffusion of Ni in place of Co, with one Co vacancy, along grain boundaries of CoAl (CsCl type)", "what_changes": "the boundary", "about": "These values are gathered from the members' own records, and the series may have further members that aren't given here. A pair of members is compared in the methods that have both. The methods disagree on it if two put it in opposite orders, each by more than any stated margin, and it's otherwise too close to tell if one is within that margin. Signs are counted likewise. A percentage is null where the mean size is within the margin. Agreement between methods doesn't show that they're right.", "quantities": [{"quantity": "migration barrier in the easiest direction, in eV", "methods_and_checks": ["Each migration barrier counts from the lowest state in its own cell, so a boundary that binds the mover can have a higher one than the crystal and still carry more. A migration barrier leaves out the cost of forming the defect. Antisites weren't sought beside a guest, while one of the host's own defects stands for any small group that was found with that atom less or more. Too few measurements could be compared to pass or fail our migration barriers in conducting compounds. The mean error of r²SCAN was 1.56 eV for 3 loosely measured activation energies of guests in films of TiN (205% of their size, with all of ours too high). Such measurements disagree widely, and a film may have open gaps between its grains."], "members": [{"member": "Σ3 (112)[1-10] symmetric tilt boundary"}, {"member": "Σ5 (310)[001] symmetric tilt boundary"}]}, {"quantity": "segregation energy of the lowest state, in eV (negative where it's bound)", "methods_and_checks": ["Each migration barrier counts from the lowest state in its own cell, so a boundary that binds the mover can have a higher one than the crystal and still carry more. A migration barrier leaves out the cost of forming the defect. Antisites weren't sought beside a guest, while one of the host's own defects stands for any small group that was found with that atom less or more. Too few measurements could be compared to pass or fail our migration barriers in conducting compounds. The mean error of r²SCAN was 1.56 eV for 3 loosely measured activation energies of guests in films of TiN (205% of their size, with all of ours too high). Such measurements disagree widely, and a film may have open gaps between its grains. "], "members": [{"member": "Σ3 (112)[1-10] symmetric tilt boundary"}, {"member": "Σ5 (310)[001] symmetric tilt boundary"}]}, {"quantity": "migration barrier in the easiest direction less the perfect crystal's, in eV", "methods_and_checks": ["Each migration barrier counts from the lowest state in its own cell, so a boundary that binds the mover can have a higher one than the crystal and still carry more. A migration barrier leaves out the cost of forming the defect. Antisites weren't sought beside a guest, while one of the host's own defects stands for any small group that was found with that atom less or more. Too few measurements could be compared to pass or fail our migration barriers in conducting compounds. The mean error of r²SCAN was 1.56 eV for 3 loosely measured activation energies of guests in films of TiN (205% of their size, with all of ours too high). Such measurements disagree widely, and a film may have open gaps between its grains."], "members": [{"member": "Σ3 (112)[1-10] symmetric tilt boundary"}, {"member": "Σ5 (310)[001] symmetric tilt boundary"}]}, {"quantity": "activation energy of that mover's dilute flux in the easiest direction less the perfect crystal's, in eV (with the segregation energy counted)", "methods_and_checks": ["Each migration barrier counts from the lowest state in its own cell, so a boundary that binds the mover can have a higher one than the crystal and still carry more. A migration barrier leaves out the cost of forming the defect. Antisites weren't sought beside a guest, while one of the host's own defects stands for any small group that was found with that atom less or more. Too few measurements could be compared to pass or fail our migration barriers in conducting compounds. The mean error of r²SCAN was 1.56 eV for 3 loosely measured activation energies of guests in films of TiN (205% of their size, with all of ours too high). Such measurements disagree widely, and a film may have open gaps between its grains. "], "members": [{"member": "Σ3 (112)[1-10] symmetric tilt boundary"}, {"member": "Σ5 (310)[001] symmetric tilt boundary"}]}]}